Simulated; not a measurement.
{"formula": "Zr5GaBi3", "space_group": "P6_3/mcm", "property": "plasma frequency and Fermi velocity", "method": {"name": "r²SCAN", "program": "The DFT code and BoltzTraP2 26.3.1", "known_error": "In our tests on 28 metals, its plasma frequencies missed the measured ones by 13% in the median and were mostly too high, most of all in the magnets Fe and FeSn, at 1.7 and 2.6 times the measured."}, "notes": ["BoltzTraP2 interpolated the bands from 2070 irreducible k-points. The sums over the Fermi surface are at 300 K, without spin–orbit coupling. The plasma frequency is Drude's, unscreened. All electrons are taken to have one mean free path λ, which isn't calculated. Correlations that make electrons heavier are left out."], "structure": {"cell": {"a": 8.836, "c": 5.932}, "sites": [["Zr", "4d", "1/3", "2/3", 0], ["Zr", "6g", 0.2628, 0, 0.25], ["Ga", "2b", 0, 0, 0], ["Bi", "6g", 0.6102, 0, 0.25]], "relaxed_in": "r²SCAN", "starting_structure": "a guess, made by putting other elements into another crystal's structure, and relaxing or resizing it with learned potentials"}, "values": {"plasma_frequency_eV": 2.16, "rms_fermi_velocity_1e5_m_per_s": 3.25, "resistivity_times_mean_free_path_1e-16_ohm_m2": 38.3, "lowest_plasma_frequency_eV": 2.03, "highest_plasma_frequency_eV": 2.4, "resistivity_times_mean_free_path_along_best_axis_1e-16_ohm_m2": 33.7, "resistivity_times_mean_free_path_along_worst_axis_1e-16_ohm_m2": 41.0}, "ground_state": {"method": "r²SCAN", "program": "dft", "energy_above_hull_meV_per_atom": 0, "magnetic_order": "none"}, "notes_on_the_results": {"notes": ["The plasma frequency is 2.03 eV in the ab plane and 2.40 along c, with a root mean square of 2.16. On their own k-mesh, these sums have 0.38 states per eV and atom at the Fermi level.", "The resistivity times λ is 41.0 × 10⁻¹⁶ Ω m² in the ab plane and 33.7 along c, with a harmonic mean of 38.3.", "The remaining notes are on the crystal's structure and ground state.", "Spin–orbit coupling takes the ground state's density of states at the Fermi level from 0.40 to 0.32 per eV per atom."]}, "run_times": {"this_property": ["r²SCAN single point with band energies, 12 runs (18 atoms, 175 k-points): from 11 s (bands at 30 k-points) to 83 s (bands at 1,035 k-points) on 16 vCPUs (AMD EPYC), summing to 9.4 min.", "BoltzTraP2, band interpolation and Boltzmann transport, 6 runs (18 atoms): from 2 s (8 bands, 30 irreducible k-points) to 37 s (8 bands, 2,070 irreducible k-points) on 4 vCPUs (Intel Xeon), summing to 56 s.", "Together these used 2.6 vCPU-hours."]}}